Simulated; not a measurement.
{"material": "Pbcn CaNb₂O₆(100) on R-3m Ba₃As₂O₈(0001)", "family": "junctions of semiconductors and insulators", "design": {"substrate": "Ba3As2O8", "film": "CaNb2O6", "fit": 1}, "method": "One abrupt interface between two stoichiometric slabs in vacuum, at 0 K, with the film strained to the substrate. Indices are on the axes of each space group's standard setting. Each crystal was relaxed beforehand in r²SCAN+rVV10 in VASP. The learned potential PET-MAD ranked its faces and endings, and with D3 chose the arrangement, and but for magnetic metals and some other magnets set the film's thinning and inner displacements and each slab's far face, which DFT holds as they are. r²SCAN+rVV10 in our DFT code (PAW, 480 eV, dipole correction) relaxed up to 6 Å on each side of the interface, and the same atoms of each slab alone, for up to three pairs of endings. The values are those of the pair with the highest work of separation less the cost of its two cuts, which is the potential's less what the bare slabs gain in DFT. Band edges are those of the unstrained bulk crystals in HSE06, plus any spin–orbit shift from r²SCAN in VASP, lined up by the atoms' potentials in each slab's middle, and followed to the interface along any field there.", "check_against_measurements": {"summary": "The valence offsets were compared with published measurements on 103 pairs, whatever face was measured, and the conduction offsets on 40, many of them derived from measured gaps. They were 0.91 and 0.93 eV off (root mean square). Half of the valence offsets were within 0.38 eV, but 19 missed by over 1 eV, and the worst by 3.9 eV. Sorted afterwards, those with a face that is said to be made neutral by a partly filled plane, or with a warning of a field, did no better than predicting no change, and those with a gap of over 6 eV were about 1.2 eV off. The work and the dipole are unchecked. About a fifth of the library was added after this comparison: most of its magnets, ordered alloys and semimetals, every crystal of over 24 atoms, and those with Pr, Nd or a noble gas.", "properties": {"valence offset": {"bar": "missed, with a mean error in a change of 0.92 eV, against a bar of 0.35 and 1.76 for predicting no change", "least_change_taken_as_resolved": "0.95 eV"}, "conduction offset": {"bar": "missed, with a mean error in a change of 0.70 eV, against a bar of 0.35 and 1.42 for predicting no change", "least_change_taken_as_resolved": "0.95 eV"}}}, "known_limit": "An outer plane is only partly filled on CaNb₂O₆(100) (which keeps Ca of a plane of Ca₂). Such a face's bare levels may be far from a real surface's, and so may the line-up where the crystals hardly bond. The comparison with measurements didn't count these among its partly filled polar planes. Our DFT code often warns that a k-mesh, which is shifted off Γ, lacks the crystal's symmetry. For 107 bulk crystals with that warning, the HSE06 gaps were within 0.1 eV of VASP's. Its effect on the slabs is untested.", "warnings": ["Only those faces of CaNb₂O₆ that have small cells were tried, so it may have one of lower energy.", "Nothing tests whether the two crystals would react, or whether this interface could be grown. Other faces, endings or oxygen contents can give very different values."], "substrate": {"formula": "Ba3As2O8", "space_group": "R-3m", "lattice_lengths_A": [5.752, 5.752, 21.204], "face": "(0001)", "cells_in_the_ending": 1, "outer_planes_before_relaxing": "Ba, O₃ at 0.6 Å, As at 1.1 Å, BaO₂ at 2.7 Å", "hse06_gap_eV": 6.27, "r2scan_rvv10_gap_without_spin_orbit_coupling_eV": 5.1, "spin_orbit_coupling_included": true, "bare_ionisation_energy_eV": 5.75, "bare_electron_affinity_eV": -0.51}, "film": {"formula": "CaNb2O6", "space_group": "Pbcn", "lattice_lengths_A": [14.981, 5.737, 5.206], "face": "(100)", "cells_in_the_ending": 1, "outer_planes_before_relaxing": "Ca, O₄ at 1.4 Å, Nb₂ at 2.5 Å", "note": "The lattice lengths are the unstrained crystal's, and the bare levels the strained film's.", "hse06_gap_eV": 5.28, "r2scan_rvv10_gap_without_spin_orbit_coupling_eV": 4.18, "spin_orbit_coupling_included": true, "bare_ionisation_energy_eV": 4.23, "bare_electron_affinity_eV": -1.05}, "fit": "2 cells of CaNb₂O₆(100) on 2 of Ba₃As₂O₈(0001), with [010] along [1-210], in 57.3 Å² and 186 atoms; the film is strained by +0.3% and −4.3% in the plane and +2.3% along its normal", "values": {"valence_offset_eV": 0.69, "conduction_offset_eV": -0.3, "work_of_separation_J_per_m2": 1.42, "shortest_distance_across_A": 2.28, "interface_dipole_eV": -0.84, "alignment": "straddling (type I), with the lower conduction edge in CaNb₂O₆ and the higher valence edge in CaNb₂O₆"}, "standard_errors": {}, "definitions": {"valence_offset_eV": "The film's valence edge less the substrate's.", "conduction_offset_eV": "The film's conduction edge less the substrate's.", "work_of_separation_J_per_m2": "The energy to part the interface into two relaxed slabs, with the film still strained.", "shortest_distance_across_A": "The shortest distance between an atom of the substrate and one of the film.", "interface_dipole_eV": "How far joining raises the film's levels against the substrate's, from where a common vacuum level puts them."}, "search": ["the learned potential PET-MAD, with D3's dispersion, relaxed 32 placings, and has a work of separation of 1.45 J/m² for this one", "Ba₃As₂O₈ ends, before relaxing and in one cell of its face, in Ba, O₃ at 0.6 Å, As at 1.1 Å, BaO₂ at 2.7 Å", "CaNb₂O₆ ends, before relaxing and in one cell of its face, in Ca, O₄ at 1.4 Å, Nb₂ at 2.5 Å"], "other_endings": [], "bonding": "shortest distance across 2.28 Å (Ca–O, the film's atom first); contacts within 1.17 times their covalent radii and 0.7 Å of both atoms' shortest: Ca–O 8.7 per nm² at 2.28–2.58 Å, O–Ba 10.5 per nm² at 2.64–3.26 Å, Ca–As 1.7 per nm² at 2.92 Å, Ca–Ba 1.7 per nm² at 3.06 Å", "structure": {"cell_A": [[5.752, 0.0, 0.0], [0.0, 9.963, 0.0], [0.0, 0.0, 57.6]], "symbols": "Ba O O O As O Ba O As O O O Ba Ba O O O As O Ba O As O O O Ba Ba O O O As O Ba O As O O O Ba Ba O O O As O Ba O As O O O Ba Ba O O O As O Ba O As O O O Ba Ba O O O As O Ba O As O O O Ba Ca O O O O Nb Nb O O O O Nb Nb O O O O Ca Ca O O O O Nb Nb O O O O Nb Nb O O O O Ca Ca O O O O Nb Nb O O O O Nb Nb O O O O Ca Ca O O O O Nb Nb O O O O Nb Nb O O O O Ca Ca O O O O Nb Nb O O O O Nb Nb O O O O Ca Ca O O O O Nb Nb O O O O Nb Nb O O O O Ca", "substrate_atoms": 78, "positions_from_the_learned_potential_A": [[0.0, 9.96, 7.27], [4.26, 2.44, 7.71], [1.51, 2.47, 7.71], [2.86, 0.08, 7.7], [2.88, 1.66, 8.3], [0.0, 9.96, 9.73], [0.0, 3.33, 9.79], [2.88, 1.65, 10.0], [0.0, 9.96, 11.42], [1.49, 4.18, 11.98], [4.26, 4.18, 11.98], [5.75, 1.6, 11.98], [2.88, 1.66, 12.55], [5.75, 3.32, 14.19], [1.39, 0.8, 14.76], [4.36, 0.8, 14.76], [2.88, 3.38, 14.76], [5.75, 0.0, 15.34], [0.0, 3.32, 16.77], [2.88, 1.66, 16.9], [2.88, 4.98, 17.04], [5.75, 3.32, 18.47], [4.36, 2.52, 19.05], [1.39, 2.52, 19.05], [5.75, 4.92, 19.05], [5.75, 0.0, 19.62], [2.88, 1.66, 21.26], [1.37, 4.1, 21.89], [4.37, 4.12, 21.88], [5.74, 1.72, 21.83], [5.74, 3.3, 22.47], [2.83, 1.77, 23.82], [5.74, 0.1, 24.03], [5.71, 3.2, 24.16], [2.81, 1.78, 25.49], [1.46, 0.99, 26.15], [4.11, 0.94, 26.19], [2.82, 3.33, 26.18], [5.63, 3.18, 27.02], [2.88, 4.98, 7.27], [1.38, 7.43, 7.71], [4.39, 7.45, 7.71], [5.74, 5.06, 7.7], [0.0, 6.64, 8.3], [2.88, 4.98, 9.73], [2.88, 8.31, 9.79], [5.75, 6.63, 10.0], [2.88, 4.98, 11.42], [4.36, 9.16, 11.98], [1.39, 9.16, 11.98], [2.88, 6.58, 11.98], [5.75, 6.64, 12.55], [2.88, 8.3, 14.19], [4.26, 5.78, 14.76], [1.49, 5.78, 14.76], [5.75, 8.36, 14.76], [2.88, 4.98, 15.34], [2.88, 8.3, 16.77], [5.75, 6.64, 16.9], [5.75, 9.96, 17.04], [2.88, 8.3, 18.47], [1.49, 7.5, 19.05], [4.26, 7.5, 19.05], [2.88, 9.91, 19.05], [2.88, 4.98, 19.62], [5.75, 6.64, 21.26], [4.27, 9.12, 21.85], [1.49, 9.11, 21.89], [2.88, 6.72, 21.82], [2.89, 8.31, 22.41], [0.11, 6.38, 23.84], [2.87, 5.01, 23.95], [2.94, 8.27, 24.1], [0.06, 6.58, 25.51], [4.4, 5.85, 26.12], [1.42, 5.85, 26.2], [0.03, 8.21, 25.95], [3.15, 8.25, 26.64], [2.29, 3.12, 50.33], [0.43, 2.32, 49.53], [1.54, 9.83, 49.32], [4.16, 4.23, 49.29], [3.45, 1.8, 49.16], [5.01, 2.85, 48.3], [2.79, 0.34, 48.14], [4.65, 1.21, 47.06], [3.15, 3.7, 46.99], [0.25, 3.7, 46.85], [1.73, 1.22, 46.79], [5.62, 0.34, 45.63], [2.08, 2.83, 45.62], [0.59, 1.79, 44.62], [1.37, 4.29, 44.62], [4.39, 9.74, 44.46], [3.31, 2.28, 44.45], [5.14, 3.06, 43.09], [2.55, 0.57, 43.09], [3.3, 3.85, 41.72], [4.38, 1.34, 41.73], [1.35, 1.84, 41.56], [0.57, 9.3, 41.55], [2.07, 3.29, 40.55], [5.6, 0.8, 40.55], [1.7, 9.9, 39.36], [0.2, 2.42, 39.36], [3.08, 2.42, 39.15], [4.57, 9.9, 39.15], [2.73, 0.8, 37.96], [4.95, 3.29, 37.96], [3.44, 9.3, 36.96], [4.23, 1.83, 36.95], [1.5, 1.35, 36.78], [0.42, 3.85, 36.79], [5.42, 0.57, 35.42], [2.26, 3.06, 35.42], [0.43, 2.28, 34.06], [1.51, 9.75, 34.05], [4.24, 4.29, 33.89], [3.46, 1.79, 33.89], [4.95, 2.82, 32.89], [2.74, 0.32, 32.88], [4.61, 1.21, 31.65], [3.14, 3.73, 31.74], [0.23, 3.71, 31.5], [1.72, 1.23, 31.5], [5.6, 0.33, 30.22], [2.01, 2.92, 30.43], [0.63, 1.8, 29.24], [1.42, 4.39, 29.35], [4.37, 9.73, 29.06], [3.31, 2.52, 29.25], [2.55, 0.83, 28.25], [2.29, 8.1, 50.33], [0.43, 7.31, 49.53], [1.54, 4.84, 49.32], [4.16, 9.21, 49.29], [3.45, 6.79, 49.16], [5.01, 7.83, 48.3], [2.79, 5.32, 48.14], [4.65, 6.19, 47.06], [3.15, 8.68, 46.99], [0.25, 8.69, 46.85], [1.73, 6.2, 46.79], [5.62, 5.32, 45.63], [2.08, 7.82, 45.62], [0.59, 6.77, 44.62], [1.37, 9.27, 44.62], [4.39, 4.76, 44.46], [3.31, 7.26, 44.45], [5.14, 8.04, 43.09], [2.55, 5.55, 43.09], [3.3, 8.83, 41.72], [4.38, 6.33, 41.73], [1.35, 6.82, 41.56], [0.57, 4.32, 41.55], [2.07, 8.27, 40.55], [5.6, 5.78, 40.55], [1.7, 4.92, 39.36], [0.2, 7.4, 39.36], [3.08, 7.4, 39.15], [4.57, 4.92, 39.15], [2.73, 5.78, 37.96], [4.95, 8.27, 37.96], [3.44, 4.32, 36.96], [4.23, 6.82, 36.95], [1.5, 6.33, 36.78], [0.42, 8.83, 36.79], [5.42, 5.55, 35.42], [2.26, 8.04, 35.42], [0.43, 7.27, 34.06], [1.51, 4.76, 34.05], [4.24, 9.27, 33.89], [3.46, 6.77, 33.89], [4.96, 7.82, 32.87], [2.74, 5.34, 32.91], [4.53, 6.21, 31.68], [3.09, 8.67, 31.68], [0.21, 8.72, 31.48], [1.67, 6.19, 31.52], [5.61, 5.39, 30.27], [2.04, 7.75, 30.28], [0.43, 6.92, 29.41], [1.44, 9.3, 29.34], [4.61, 4.68, 28.98], [3.11, 7.08, 29.0], [2.84, 5.11, 27.82]], "relaxed_positions_A": [[0.0, 9.96, 7.27], [4.26, 2.44, 7.71], [1.51, 2.47, 7.71], [2.86, 0.08, 7.7], [2.88, 1.66, 8.3], [0.0, 9.96, 9.73], [0.0, 3.33, 9.79], [2.88, 1.65, 10.0], [0.0, 9.96, 11.42], [1.49, 4.18, 11.98], [4.26, 4.18, 11.98], [5.75, 1.6, 11.98], [2.88, 1.66, 12.55], [5.75, 3.32, 14.19], [1.39, 0.8, 14.76], [4.36, 0.8, 14.76], [2.88, 3.38, 14.76], [5.75, 0.0, 15.34], [0.0, 3.32, 16.77], [2.88, 1.66, 16.9], [2.88, 4.98, 17.04], [5.75, 3.32, 18.47], [4.36, 2.52, 19.05], [1.39, 2.52, 19.05], [5.75, 4.92, 19.05], [5.75, 0.0, 19.62], [2.88, 1.66, 21.26], [1.37, 4.1, 21.88], [4.37, 4.11, 21.87], [5.74, 1.72, 21.83], [5.74, 3.3, 22.47], [2.83, 1.78, 23.82], [5.72, 0.1, 24.02], [5.72, 3.2, 24.15], [2.8, 1.78, 25.48], [1.45, 0.98, 26.13], [4.1, 0.93, 26.18], [2.82, 3.32, 26.19], [5.61, 3.17, 27.04], [2.88, 4.98, 7.27], [1.38, 7.43, 7.71], [4.39, 7.45, 7.71], [5.74, 5.06, 7.7], [0.0, 6.64, 8.3], [2.88, 4.98, 9.73], [2.88, 8.31, 9.79], [5.75, 6.63, 10.0], [2.88, 4.98, 11.42], [4.36, 9.16, 11.98], [1.39, 9.16, 11.98], [2.88, 6.58, 11.98], [5.75, 6.64, 12.55], [2.88, 8.3, 14.19], [4.26, 5.78, 14.76], [1.49, 5.78, 14.76], [5.75, 8.36, 14.76], [2.88, 4.98, 15.34], [2.88, 8.3, 16.77], [5.75, 6.64, 16.9], [5.75, 9.96, 17.04], [2.88, 8.3, 18.47], [1.49, 7.5, 19.05], [4.26, 7.5, 19.05], [2.88, 9.91, 19.05], [2.88, 4.98, 19.62], [5.75, 6.64, 21.26], [4.26, 9.12, 21.83], [1.49, 9.11, 21.88], [2.89, 6.72, 21.81], [2.89, 8.31, 22.41], [0.11, 6.38, 23.83], [2.87, 5.0, 23.95], [2.95, 8.27, 24.09], [0.06, 6.58, 25.5], [4.41, 5.84, 26.12], [1.43, 5.86, 26.18], [0.03, 8.21, 25.93], [3.15, 8.25, 26.64], [2.29, 3.12, 50.32], [0.43, 2.32, 49.53], [1.54, 9.82, 49.31], [4.17, 4.23, 49.28], [3.46, 1.8, 49.15], [5.01, 2.85, 48.3], [2.8, 0.34, 48.14], [4.65, 1.21, 47.06], [3.15, 3.7, 46.99], [0.26, 3.7, 46.85], [1.73, 1.22, 46.79], [5.62, 0.34, 45.63], [2.09, 2.83, 45.61], [0.59, 1.79, 44.61], [1.37, 4.29, 44.62], [4.39, 9.74, 44.45], [3.31, 2.28, 44.45], [5.14, 3.06, 43.08], [2.55, 0.57, 43.09], [3.3, 3.85, 41.72], [4.38, 1.34, 41.73], [1.35, 1.84, 41.55], [0.57, 9.3, 41.55], [2.07, 3.29, 40.55], [5.6, 0.8, 40.55], [1.7, 9.9, 39.36], [0.21, 2.42, 39.36], [3.08, 2.42, 39.14], [4.58, 9.9, 39.15], [2.73, 0.8, 37.96], [4.95, 3.29, 37.95], [3.45, 9.3, 36.95], [4.23, 1.83, 36.95], [1.51, 1.35, 36.78], [0.43, 3.85, 36.79], [5.43, 0.57, 35.42], [2.27, 3.06, 35.42], [0.43, 2.28, 34.06], [1.52, 9.75, 34.05], [4.25, 4.29, 33.89], [3.47, 1.79, 33.89], [4.96, 2.83, 32.88], [2.74, 0.32, 32.88], [4.61, 1.22, 31.65], [3.14, 3.74, 31.74], [0.25, 3.72, 31.5], [1.72, 1.24, 31.5], [5.59, 0.32, 30.22], [2.01, 2.92, 30.42], [0.63, 1.8, 29.24], [1.42, 4.39, 29.34], [4.36, 9.72, 29.06], [3.31, 2.51, 29.25], [2.54, 0.83, 28.23], [2.29, 8.1, 50.32], [0.43, 7.31, 49.53], [1.54, 4.84, 49.31], [4.17, 9.21, 49.28], [3.46, 6.78, 49.15], [5.01, 7.83, 48.3], [2.8, 5.32, 48.14], [4.65, 6.19, 47.06], [3.15, 8.68, 46.99], [0.26, 8.69, 46.85], [1.73, 6.2, 46.79], [5.62, 5.32, 45.63], [2.09, 7.82, 45.61], [0.59, 6.77, 44.61], [1.37, 9.27, 44.62], [4.39, 4.76, 44.45], [3.31, 7.26, 44.45], [5.14, 8.04, 43.08], [2.55, 5.55, 43.09], [3.3, 8.83, 41.72], [4.38, 6.33, 41.73], [1.35, 6.82, 41.55], [0.57, 4.32, 41.55], [2.07, 8.27, 40.55], [5.6, 5.78, 40.55], [1.7, 4.92, 39.36], [0.21, 7.4, 39.36], [3.08, 7.4, 39.14], [4.58, 4.92, 39.15], [2.73, 5.78, 37.96], [4.95, 8.27, 37.95], [3.45, 4.32, 36.95], [4.23, 6.81, 36.95], [1.51, 6.33, 36.78], [0.43, 8.83, 36.79], [5.43, 5.55, 35.42], [2.27, 8.04, 35.42], [0.43, 7.26, 34.06], [1.52, 4.76, 34.05], [4.25, 9.27, 33.89], [3.47, 6.77, 33.89], [4.97, 7.81, 32.87], [2.74, 5.34, 32.9], [4.54, 6.21, 31.68], [3.09, 8.68, 31.68], [0.21, 8.72, 31.48], [1.67, 6.19, 31.51], [5.61, 5.39, 30.26], [2.05, 7.76, 30.28], [0.43, 6.92, 29.4], [1.44, 9.3, 29.33], [4.6, 4.67, 28.98], [3.12, 7.07, 29.0], [2.83, 5.11, 27.81]], "largest_force_eV_per_A": 0.05}, "run_times": ["structure search with the learned potential PET-MAD and D3 (186 atoms): 377 s on 16 vCPUs (Intel Xeon).", "r²SCAN+rVV10 potentials and edges of a bulk crystal in our DFT code, 2 runs (13 to 36 atoms): 8 to 12 s each on 16 vCPUs (AMD EPYC).", "HSE06 band edges of a bulk crystal in our DFT code (13 atoms): 15 s on 16 vCPUs (AMD EPYC).", "HSE06 band edges of a bulk crystal in our DFT code (36 atoms): 21 s on 60 vCPUs (AMD EPYC).", "r²SCAN+rVV10 relaxation of a slab in our DFT code, 3 runs (78 to 186 atoms): 76 to 551 s each on 16 vCPUs (AMD EPYC).", "r²SCAN+rVV10 single point of a slab in our DFT code, 3 runs (78 to 186 atoms): 48 to 338 s each on 16 vCPUs (AMD EPYC, Intel Xeon)."]}